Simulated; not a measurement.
{"formula": "NbBeBi", "space_group": "Cmcm", "property": "Bader charges", "method": {"name": "r²SCAN+rVV10, with Bader's analysis of the density", "program": "our DFT code", "known_error": "In our tests on over 100 crystals, our DFT code's and VASP's mean charges of an element differed by 0.01 e in the median, and by about 0.3 e at most, in perchlorates, where our DFT code's match a calculation with all the electrons."}, "notes": ["A Bader charge is not an oxidation state: in a salt it's usually smaller, and in an alloy it also counts how the atoms share the space.", "Our own script averages the atoms' charges, and gives any maximum of the density on a bond between two like atoms of a non-metal or metalloid to those atoms.", "Electrons between the atoms, as in an electride, count as an atom's unless the density has a maximum there.", "The values leave out spin–orbit coupling."], "structure": {"cell": {"a": 3.501, "b": 19.097, "c": 3.496}, "sites": [["Nb", "4c", 0, 0.0624, 0.25], ["Be", "4c", 0, 0.469, 0.25], ["Bi", "4c", 0, 0.3356, 0.25]], "relaxed_in": "r²SCAN+rVV10", "starting_structure": "a guess, made by putting other elements into another crystal's structure, and relaxing or resizing it with learned potentials"}, "values": {"mean_charges_e": {"Nb": 0.52, "Be": 0.73, "Bi": -0.53}, "mean_basin_volumes_Å3": {"Nb": 17.1, "Be": 5.1, "Bi": 33.8}, "electrons_outside_the_atoms_per_formula_unit": 0.72}, "ground_state": {"method": "r²SCAN+rVV10", "program": "our DFT code", "energy_above_hull_meV_per_atom": 8, "magnetic_order": "none"}, "notes_on_the_results": {"notes": ["The density has maxima away from the nuclei, whose 0.72 electrons per formula unit belong to no atom.", "The basins leave out 4% of the cell, where the density is under 0.001 electrons per bohr³ or belongs to no atom."]}, "run_times": {"this_property": ["Our DFT code, r²SCAN+rVV10 single point with Bader charges (6 atoms, 800 k-points): 61 s on 4 vCPUs (Intel Xeon)."]}}